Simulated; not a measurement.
{"series": "Paramagnetic pairs with Al on a site of Mg in rock-salt MgO, at the charge 0", "what_changes": "its partner (a small v is a vacancy)", "about": "These values are gathered from the members' own records, and the series may have further members that aren't given here. A pair of members is compared in the methods that have both. The methods disagree on it if two put it in opposite orders, each by more than any stated margin, and it's otherwise too close to tell if one is within that margin. Signs are counted likewise. A percentage is null where the mean size is within the margin. Agreement between methods doesn't show that they're right.", "quantities": [{"quantity": "the principal hyperfine coupling of ²⁵Mg, for the shell and along the axis where it's largest in HSE06, in MHz", "methods_and_checks": ["These are calculated by DFT in VASP, in HSE06, a dielectric-dependent PBE0, r²SCAN and PBEsol, all at HSE06's static structure, with no spin–orbit coupling. Even in the hybrids, a small isotropic part can be off by tens of per cent or more for that reason, as each record's tests on radicals show. Each cell has one k-point. For the same spin density a coupling goes as 1/S. Against measured couplings, HSE06's median error in size was 7% for nuclei other than transition-metal guests' own, which passed our check, and 39% for those, which missed it: d³ and d⁵ ions were too small, and the d⁷ and d⁸ ions of Co, Ni and Cu too large."], "members": [{"member": "Ti_Mg, S = 3/2", "note": "the PAW file's error in its metal's a is large", "HSE06": -2.56, "DD-PBE0": -1.86, "r²SCAN": -2.93, "PBEsol": -3.61}, {"member": "v_Mg, S = 1/2", "HSE06": 6.33, "DD-PBE0": 5.93, "r²SCAN": 4.87, "PBEsol": 3.11}], "agreement": {"margin": 1.0, "all methods": {"on_each_member's_sign": {"agree": 2, "disagree": 0}, "on_each_pair's_order": {"agree": 1, "disagree": 0}}, "DD-PBE0 against HSE06": {"on_each_member's_sign": {"agree": 2, "disagree": 0}, "on_each_pair's_order": {"agree": 1, "disagree": 0}, "mean_difference": 0.15, "mean_absolute_difference_as_percent_of_the_mean_size": 12.4, "mean_absolute_difference_in_changes_between_members_as_percent_of_their_mean_size": 12.4}, "r²SCAN against HSE06": {"on_each_member's_sign": {"agree": 2, "disagree": 0}, "on_each_pair's_order": {"agree": 1, "disagree": 0}, "mean_difference": -0.915, "mean_absolute_difference_as_percent_of_the_mean_size": 20.6, "mean_absolute_difference_in_changes_between_members_as_percent_of_their_mean_size": 12.3}, "PBEsol against HSE06": {"on_each_member's_sign": {"agree": 2, "disagree": 0}, "on_each_pair's_order": {"agree": 1, "disagree": 0}, "mean_difference": -2.13, "mean_absolute_difference_as_percent_of_the_mean_size": 48.0, "mean_absolute_difference_in_changes_between_members_as_percent_of_their_mean_size": 24.4}}}, {"quantity": "the principal hyperfine coupling of ¹⁷O, for the shell and along the axis where it's largest in HSE06, in MHz", "methods_and_checks": ["These are calculated by DFT in VASP, in HSE06, a dielectric-dependent PBE0, r²SCAN and PBEsol, all at HSE06's static structure, with no spin–orbit coupling. Even in the hybrids, a small isotropic part can be off by tens of per cent or more for that reason, as each record's tests on radicals show. Each cell has one k-point. For the same spin density a coupling goes as 1/S. Against measured couplings, HSE06's median error in size was 7% for nuclei other than transition-metal guests' own, which passed our check, and 39% for those, which missed it: d³ and d⁵ ions were too small, and the d⁷ and d⁸ ions of Co, Ni and Cu too large."], "members": [{"member": "Ti_Mg, S = 3/2", "note": "the PAW file's error in its metal's a is large", "HSE06": -6.47, "DD-PBE0": -4.19, "r²SCAN": -10.9, "PBEsol": -10.4}, {"member": "v_Mg, S = 1/2", "HSE06": -280.0, "DD-PBE0": -303.0, "r²SCAN": -259.0, "PBEsol": -160.0}], "agreement": {"margin": 1.0, "all methods": {"on_each_member's_sign": {"agree": 2, "disagree": 0}, "on_each_pair's_order": {"agree": 1, "disagree": 0}}, "DD-PBE0 against HSE06": {"on_each_member's_sign": {"agree": 2, "disagree": 0}, "on_each_pair's_order": {"agree": 1, "disagree": 0}, "mean_difference": -10.4, "mean_absolute_difference_as_percent_of_the_mean_size": 8.8, "mean_absolute_difference_in_changes_between_members_as_percent_of_their_mean_size": 9.2}, "r²SCAN against HSE06": {"on_each_member's_sign": {"agree": 2, "disagree": 0}, "on_each_pair's_order": {"agree": 1, "disagree": 0}, "mean_difference": 8.29, "mean_absolute_difference_as_percent_of_the_mean_size": 8.9, "mean_absolute_difference_in_changes_between_members_as_percent_of_their_mean_size": 9.3}, "PBEsol against HSE06": {"on_each_member's_sign": {"agree": 2, "disagree": 0}, "on_each_pair's_order": {"agree": 1, "disagree": 0}, "mean_difference": 58.0, "mean_absolute_difference_as_percent_of_the_mean_size": 43.3, "mean_absolute_difference_in_changes_between_members_as_percent_of_their_mean_size": 45.3}}}]}